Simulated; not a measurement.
{"formula": "Rb3Rh2O6", "space_group": "R-3", "property": "magnetic ground state among collinear orders", "method": {"name": "r²SCAN", "program": "dft", "known_error": "On oxides and halides that come out as metals without a U in our tests, it told rightly whether a magnet has a net moment or is an antiferromagnet in 25 of 44, and gave moments to 32 of 38 that have no magnetic order. Its competing phases and elements may have used any of our builds. Put on one zero, their energies agreed within 0.13 meV per atom in nine of ten, but about one magnetic run in fifty ended in another state."}, "notes": ["The moments are spins alone, and a site's is that within a sphere whose radius is about 0.4 of its atom's shortest bond. That holds only a third to three quarters of a 4d or 5d ion's spin.", "A label such as Rh1 counts that element's sites, in the structure's order.", "Without a U, r²SCAN can turn an insulating oxide or halide with moments into a metal.", "r²SCAN can give a metal moments that are too large, or that the real one lacks, and can choose the wrong order."], "caution": "Some of these results are doubtful; see the notes after them.", "structure": {"cell": {"a": 11.283, "c": 10.486}, "sites": [["Rb", "18f", 0.0267, 0.3976, 0.3334], ["Rh", "3a", 0, 0, 0], ["Rh", "3b", 0, 0, 0.5], ["Rh", "6c", 0, 0, 0.2498], ["O", "18f", 0.0213, 0.1423, 0.3763], ["O", "18f", 0.0319, 0.1453, 0.8747]], "relaxed_in": "r²SCAN", "starting_structure": "a guess, made by putting other elements into another crystal's structure, and relaxing or resizing it with learned potentials"}, "values": {"magnetic_order": "ferromagnetic", "kind_of_order_is_decided_in_this_method": false, "net_moment_μB_per_formula_unit": 3.0, "magnetisation_T": 0.18, "site_moments_μB": {"Rh1": 0.78, "Rh2": 0.8, "Rh3": 0.75, "O1": 0.18, "O2": 0.17}, "spin_polarisation_at_fermi_level_percent": -99, "whole_band_gap_of_the_insulating_spin_eV": 2.71, "list_of_orders": [{"order": "parallel spins", "energy_meV_per_magnetic_atom": 0}, {"order": "spins opposed in none of the Rh1–Rh3 pairs at 2.62 Å, none of the Rh2–Rh3 pairs at 2.62 Å, none of the Rh1–Rh2 pairs at 5.24 Å and 2/3 of the Rh1–Rh3 pairs at 6.57 Å", "energy_meV_per_magnetic_atom": 1.0}, {"order": "spins opposed in half of the Rh1–Rh3 pairs at 2.62 Å, half of the Rh2–Rh3 pairs at 2.62 Å, all of the Rh1–Rh2 pairs at 5.24 Å and half of the Rh1–Rh3 pairs at 6.57 Å", "energy_meV_per_magnetic_atom": 21}]}, "ground_state": {"method": "r²SCAN", "program": "dft", "energy_above_hull_meV_per_atom": 0}, "notes_on_the_results": {"notes": ["By their coarse meshes of k-points, the list's energies can be several meV off.", "The polarisation is averaged over about 0.1 eV, and is negative since it favours the minority spin.", "The magnetic order is undecided, since an order that lay near or below parallel spins in rougher runs has no final run on this structure. The values are for the lowest that has one.", "This is the lowest state found from 13 collinear starts. The list's distances and energies, per Rh, are from rougher runs with fewer k-points, on the structure to which parallel spins first relaxed. With the full k-points, and relaxed only where that promised a gain, the best other state of short period lies 17.4 meV per Rh higher. An order that turns over less often, as with two layers up and two down, or unevenly, as with one spin in four, lies closer to parallel spins, at +13.0 meV per Rh with the full k-points, but isn't counted as the best other state. The list leaves out further states, from +35 up.", "Parallel spins gain 14.2 meV per Rh by a distortion that changes the crystal's symmetry, to which an opposed order led.", "A distortion to a lower symmetry shifts atoms by up to 0.03 Å, which is averaged out in the structure that is given.", "Another order, which lay 1.0 meV per Rh above parallel spins in the rougher runs, has no final run on this state's structure. So their lead may be smaller.", "It is a half-metal, with its gap in the majority spin.", "The ground state leaves out spin–orbit coupling, which is strong on Rh, and can change or remove the moments, and with them the order and any gap."]}}